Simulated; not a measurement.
{"property": "binding of a point defect to a dislocation", "host": "Au", "host_structure": "fcc", "dislocation": "1/2⟨110⟩ edge dislocation", "burgers_vector": "1/2⟨110⟩, 2.89 Å long", "line": "⟨112⟩", "glide_plane": "{111}", "defect": "Zr in place of Au", "series": ["Substitutes for Au, and its vacancy, at the 1/2⟨110⟩ edge dislocation in Au, by defect", "Zr in place of Au at the dislocations of Au, by dislocation", "Substitutional Zr at the 1/2⟨110⟩ edge dislocation in fcc elements, by host"], "definition": "The defect's energy in the perfect crystal less that at its best place found at the core, each over the same cell without it, so that a positive value means attraction. The defect is defined by the atoms added and removed, and may take any shape.", "cell": "A periodic cell of 744 atoms, 10.0 Å long along the line, has two straight dislocations of opposite sign. Each lies 26 Å from the nearest other, and the cell was strained to cancel its mean normal stresses across the line, which leaves shear stresses of up to 0.5 GPa. Like dislocations repeat every 45 Å on a glide plane, which makes a split or spread core narrower than a lone one. One dislocation takes the defect.", "method": "Plane-wave PAW DFT in our DFT code, at 0 K, with no vibrations or spin–orbit coupling. Every run has a cutoff of 330 eV (the middle of its fade, and below the program's default for many elements), with our DFT code's larger frozen core for Au, and Gaussian smearing of 0.25 eV. PBEsol relaxed the structures, at its own lattice. The values in r²SCAN and RPBE are single points on those, scaled to each one's own volume. Each supercell's energy follows our DFT code's search for lower electronic states, magnetic ones included. The reference is a perfect supercell of 288 atoms with the same length along the line. Forces are under 0.02 eV/Å, with the atoms over 12 Å across the line from the defect held, on a 1×1×2 k-mesh that is shifted by a quarter step. Half-shifted meshes of 2×2×6 and 3×3×6 in the two cells, run from the same moments with no new search, change PBEsol's binding by +0.04 eV, which is added to each method's value. They also decide between places within 0.08 eV.", "search": "At the core the learned potential PET-MAD made 38 relaxations, from unlike sites and from random leaps. DFT relaxed 5 structures: the lowest of those and some sites picked for their strain or bonding. The perfect crystal was searched likewise, with 1 in DFT.", "known_errors": "This kind of calculation narrowly missed its check against measurements. r²SCAN gave 9 of 13 bindings within a factor of 1.5 (median error 18%), while H in Al, N in Fe, O in Ta and Ag in Al were 36 to 70% too weak. Differences between like cases had 13 of 16 signs right, but a median error of 53%, where 50% was allowed. That covers only the hosts Al, Fe, Ni, Cu, Ag, Ta and W. In a test with embedded-atom potentials, this cell bound a vacancy 16% more strongly in Al and 26% more strongly in Cu than a cell over twice as wide. In 5 DFT repeats, a line at least half as long again changed the binding by 0.015 eV (3%) on average. In 11 random cases, a search twice as wide and from another seed changed none by over 0.03 eV (3%). On nine bindings in Al, Cu, Mo and W, eight of them in smaller cells, r²SCAN in VASP differed by 0.012 eV (2%) on average, and by at most 0.035 eV (9%). On 27 in Al, Nb and Ta it differed by 0.029 eV (4%) on average, and most for Fe, whose moments differed too: by 0.12 eV (14%) in Ta, and by 0.23 eV in Nb, where our DFT code found no binding. In 58 tests of r²SCAN, PBEsol and RPBE on small cells, these settings gave forces within 0.5% of those at 600 eV with the default cores.", "binding_energy_eV": {"PBEsol": 0.07, "r²SCAN": 0.09, "RPBE": 0.06}, "agreement": "All find attraction. They span 0.03 eV, or 41% of their mean size.", "by_place": {"about": "PBEsol's binding at each unlike place that it relaxed, on the relaxations' mesh, plus the finer meshes' change of the best place's binding. So the other rows can be 0.1 eV off.", "columns": ["x from the core's middle (Å)", "y", "the clean site's volume (% over the crystal's)", "nearest atoms", "binding (eV)"], "rows": [[-4.7, 1.5, 5.3, "13 Au at 2.81–3.33 Å", 0.07], [-3.2, 1.5, 4.9, "12 Au at 2.81–3.05 Å", 0.07], [15.3, -0.4, 0.0, "12 Au at 2.86–2.90 Å", 0.01, "between the dislocations"], [-5.5, -0.8, -1.3, "12 Au at 2.78–3.40 Å", -0.15], [-4.2, -0.8, -1.4, "12 Au at 2.79–3.27 Å", -0.16]]}, "structures_in_PBEsol": {"about": "Of the main states. Atoms are given in Å from the guest, with z along the line, and at the core y normal to {111}. The crystal's nearest neighbours are 2.89 Å apart. A Löwdin charge depends on its basis, and suits only a comparison of the two places.", "clean_core": {"atoms_unlike_the_crystal's_by_common_neighbour_analysis_in_5.00_ang_of_line": {"hcp": 10, "other": 9}}, "at_the_core": {"ang_from_the_core's_middle": 4.9, "side": "away from the extra half-plane (stretched)", "clean_site's_Voronoi_volume_percent_over_the_crystal's": 5.3, "nearest_atoms": "13 Au at 2.81–3.33 Å", "ang_off_its_site": 0.07, "host_atoms_that_moved_over_0.3_bonds": 0, "Lowdin_charge_e": -0.04, "moment_added_to_the_cell_muB": 0.0, "atoms": ["Zr 0.00 0.00 0.00", "Au 0.57 -2.40 -1.35", "Au -0.85 -2.37 1.31", "Au -1.43 2.37 0.74", "Au 1.57 2.30 0.78", "Au 0.07 2.32 -1.72", "Au -1.54 0.10 2.46", "Au 1.54 0.04 -2.47", "Au -1.53 0.12 -2.55", "Au 1.54 0.06 2.55", "Au -3.05 0.18 -0.07", "Au 3.06 0.04 0.05", "Au 1.88 -2.32 1.10", "Au -2.17 -2.25 -1.14", "Au 0.07 2.35 3.27", "Au -2.99 2.44 -1.81", "Au 3.15 2.29 -1.73", "Au 3.31 -2.35 -1.45"]}, "in_the_perfect_crystal": {"nearest_atoms": "12 Au at 2.88–2.89 Å", "ang_off_its_site": 0.0, "host_atoms_that_moved_over_0.3_bonds": 0, "Lowdin_charge_e": -0.1, "moment_added_to_the_cell_muB": 0.0, "atoms": ["Zr 0.00 0.00 0.00", "Au -1.44 0.00 2.49", "Au 0.00 -2.36 1.66", "Au 1.44 0.00 2.49", "Au 1.44 -2.35 -0.84", "Au -1.44 2.35 0.84", "Au 2.88 0.00 0.00", "Au 1.44 0.00 -2.50", "Au -2.88 0.00 0.00", "Au -1.44 0.00 -2.50", "Au 0.00 2.35 -1.66", "Au -1.44 -2.36 -0.84", "Au 1.45 2.36 0.83", "Au -2.90 2.37 -1.67", "Au -2.90 -2.37 1.67", "Au 0.00 2.37 3.35", "Au 2.90 -2.37 1.67", "Au 2.90 2.37 -1.67", "Au 0.00 -2.37 -3.35"]}}, "run_times": ["PBEsol relaxation of the host alone in the dipole's cell, with a search for lower electronic states, in our DFT code (744 atoms): 308 s on one H100.", "a search of a defect's sites and shapes, with the learned potential PET-MAD, 2 runs (288 to 744 atoms): 127 to 176 s each on 16 vCPUs (AMD EPYC).", "PBEsol relaxation of the defect in the dipole's cell, with a search for lower electronic states, in our DFT code, 5 runs (744 atoms): 257 to 299 s each on one H100.", "PBEsol single point of the host alone in the dipole's cell, on a finer mesh, in our DFT code (744 atoms): 249 s on one H100.", "PBEsol single point of the defect in the dipole's cell, on a finer mesh, in our DFT code, 2 runs (744 atoms): 176 to 191 s each on one H100.", "r²SCAN single point of the defect in the dipole's cell, with a search for lower electronic states, in our DFT code (744 atoms): 401 s on one H100.", "r²SCAN single point of the host alone in the dipole's cell, with a search for lower electronic states, in our DFT code (744 atoms): 338 s on one H100.", "RPBE single point of the defect in the dipole's cell, with a search for lower electronic states, in our DFT code (744 atoms): 250 s on one H100.", "RPBE single point of the host alone in the dipole's cell, with a search for lower electronic states, in our DFT code (744 atoms): 200 s on one H100.", "PBEsol relaxation of the host alone in the perfect supercell, with a search for lower electronic states, in our DFT code (288 atoms): 30 s on one H100.", "PBEsol relaxation of the defect in the perfect supercell, with a search for lower electronic states, in our DFT code (288 atoms): 37 s on one H100.", "PBEsol single point of the host alone in the perfect supercell, on a finer mesh, in our DFT code (288 atoms): 30 s on one H100.", "PBEsol single point of the defect in the perfect supercell, on a finer mesh, in our DFT code (288 atoms): 39 s on one H100.", "r²SCAN single point of the defect in the perfect supercell, with a search for lower electronic states, in our DFT code (288 atoms): 49 s on one H100.", "r²SCAN single point of the host alone in the perfect supercell, with a search for lower electronic states, in our DFT code (288 atoms): 42 s on one H100.", "RPBE single point of the defect in the perfect supercell, with a search for lower electronic states, in our DFT code (288 atoms): 32 s on one H100.", "RPBE single point of the host alone in the perfect supercell, with a search for lower electronic states, in our DFT code (288 atoms): 31 s on one H100."]}